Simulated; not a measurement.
{"material": "P4/mbm Ta₃B₂(100) on F-43m TiPtGe(110)", "family": "metals on semiconductors and insulators", "design": {"substrate": "TiPtGe", "film": "Ta3B2", "fit": 1}, "method": "One abrupt interface between two stoichiometric slabs in vacuum, at 0 K, with the film strained to the substrate. Indices are on the axes of each space group's standard setting. Each crystal was relaxed beforehand in r²SCAN+rVV10 in VASP. The learned potential PET-MAD ranked its faces and endings, and with D3 chose the arrangement, and but for magnetic metals and some other magnets set the film's thinning and inner displacements and each slab's far face, which DFT holds as they are. r²SCAN+rVV10 in our DFT code (PAW, 480 eV, dipole correction) relaxed up to 6 Å on each side of the interface, and the same atoms of each slab alone, for up to three pairs of endings. The values are those of the pair with the highest work of separation less the cost of its two cuts, which is the potential's less what the bare slabs gain in DFT. Band edges are those of the unstrained bulk crystals in HSE06, plus any spin–orbit shift from r²SCAN in VASP, lined up by the atoms' potentials in each slab's middle, and followed to the interface along any field there.", "check_against_measurements": {"summary": "The barriers were compared with published measurements on 249 pairs, whatever face was measured and with a pair's two barriers related by its measured gap, and were 0.45 eV off for electrons and 0.53 for holes (root mean square), with the largest misses on wide gaps. Their differences between two substrates under one metal beat predicting none, though for electrons only narrowly without the gaps of over 5 eV, but those between two metals on one substrate didn't: they were 0.44 eV off against 0.38, though 70% of those measured at 0.2 eV or more had the right sign. The works were compared with those of 62 pairs, mostly from liquid drops on ceramics or glass and then raised by 28% (the median by which the solid metals' calculated surface energies exceed their liquids' measured surface tensions), and were 0.76 J/m² too high on average, most of all on nitrides, SiC and diamond, and their differences were worse than predicting none (1.04 against 0.54 J/m²). The dipole is unchecked. Where two metals' barriers were calculated to differ by 0.65 eV or more, the measured difference was typically a third of that, so a ranking of metals is the calculation's, and may not hold in real contacts. The 25 electron barriers that were calculated at 0.6 eV or less, with 1.5 eV or more for holes, were 0.5 eV too low on average. About a fifth of the library was added after this comparison: most of its magnets, ordered alloys and semimetals, every crystal of over 24 atoms, and those with Pr, Nd or a noble gas. Eleven electron barriers with those metals, seven of them Cr's, were then 0.77 eV off, or 0.43 without Cr on BN, which was 2.2 eV too low. Three more were stopped unfinished.", "properties": {"electron barrier": {"bar": "missed, with an error in a change of substrate of 0.63 eV, against a bar of 0.40 and 1.31 for predicting no change", "least_change_taken_as_resolved": "0.65 eV"}, "hole barrier": {"bar": "missed, with an error in a change of substrate of 0.80 eV, against a bar of 0.40 and 1.71 for predicting no change", "least_change_taken_as_resolved": "0.8 eV"}}, "failed": {"a barrier's change between two metals on one substrate": "an error of 0.44 eV, against a bar of 0.40 and 0.38 for predicting no change", "work of separation": "an error in a change of 1.04 J/m², against a bar of 0.45 and 0.54 for predicting no change"}}, "known_limit": "Against measurements of liquid metals on crystals with a gap, this method's works of separation did worse than predicting no change. They are those of ideal, clean faces, and can be many times the measured ones, above all on diamond, SiC and nitrides. Our DFT code often warns that a k-mesh, which is shifted off Γ, lacks the crystal's symmetry. For 107 bulk crystals with that warning, the HSE06 gaps were within 0.1 eV of VASP's. Its effect on the slabs is untested.", "warnings": ["Nothing tests how far the two crystals would react in time, or whether this interface could be grown. Other faces, endings or oxygen contents can give very different values."], "caution": "Some of these results are doubtful; see the notes after them.", "substrate": {"formula": "TiPtGe", "space_group": "F-43m", "lattice_lengths_A": [5.937, 5.937, 5.937], "face": "(110)", "cells_in_the_ending": 1, "outer_planes_before_relaxing": "TiPtGe, TiPtGe at 2.1 Å", "on_the_relaxed_bare_face": "each element's outermost atom lies at a depth of 0.0 Å for Ge, 0.1 Å for Ti and 0.2 Å for Pt", "hse06_gap_eV": 1.5, "r2scan_rvv10_gap_without_spin_orbit_coupling_eV": 1.1, "spin_orbit_coupling_included": true, "bare_ionisation_energy_eV": 4.76, "bare_electron_affinity_eV": 3.26}, "film": {"formula": "Ta3B2", "space_group": "P4/mbm", "lattice_lengths_A": [6.169, 6.169, 3.28], "face": "(100)", "cells_in_the_ending": 1, "outer_planes_before_relaxing": "Ta, B at 0.4 Å, Ta at 1.1 Å, B at 1.8 Å", "on_the_relaxed_bare_face": "each element's outermost atom lies at a depth of 0.0 Å for Ta and 0.5 Å for B", "note": "The lattice lengths are the unstrained crystal's, and the bare levels the strained film's.", "bare_work_function_eV": 4.18}, "fit": "4 cells of Ta₃B₂(100) on 3 of TiPtGe(110), with [010] along [001], in 74.8 Å² and 179 atoms; the film is strained by −3.8% and −4.0% in the plane and +1.8% along its normal", "values": {"electron_barrier_eV": 1.11, "hole_barrier_eV": 0.39, "work_of_separation_J_per_m2": 4.11, "shortest_distance_across_A": 2.32, "interface_dipole_eV": -0.18}, "standard_errors": {"work_of_separation_J_per_m2": 0.08, "electron_barrier_eV": 0.1, "hole_barrier_eV": 0.1, "interface_dipole_eV": 0.36, "shortest_distance_across_A": 0.14}, "definitions": {"electron_barrier_eV": "The substrate's conduction edge less the Fermi level.", "hole_barrier_eV": "The Fermi level less the substrate's valence edge.", "work_of_separation_J_per_m2": "The energy to part the interface into two relaxed slabs, with the film still strained.", "shortest_distance_across_A": "The shortest distance between an atom of the substrate and one of the film.", "interface_dipole_eV": "How far joining raises the film's levels against the substrate's, from where a common vacuum level puts them.", "standard_errors": "Rough allowances for tied endings, a field in a slab, charge in r²SCAN's bands or a semimetal's gap on the k-mesh. They aren't statistical, and leave out the method's own error."}, "search": ["the learned potential PET-MAD, with D3's dispersion, relaxed 48 placings of 3 pairs of endings, and has a work of separation of 4.34 J/m² for this one", "TiPtGe ends, before relaxing and in one cell of its face, in TiPtGe, TiPtGe at 2.1 Å", "Ta₃B₂ ends, before relaxing and in one cell of its face, in Ta, B at 0.4 Å, Ta at 1.1 Å, B at 1.8 Å"], "other_endings": ["in the same DFT with Ta₃B₂ ending in Ta, B at 0.7 Å, Ta at 1.1 Å, Ta at 2.0 Å, which ranks 0.07 J/m² behind: electron barrier 0.90 eV, hole barrier 0.60 eV, dipole −0.55 eV and work of separation 4.26 J/m², with a bare work function of 3.61 eV for Ta₃B₂ and B–Ti nearest across (its joined cell's furthest atom, of Ge, moved 0.59 Å; less sure, for states deep in a bare slab's gap)", "in the same DFT with Ta₃B₂ ending in B, Ta at 0.4 Å, Ta at 1.3 Å, B at 1.7 Å, which ranks 0.18 J/m² behind: electron barrier 0.91 eV, hole barrier 0.60 eV, dipole +0.53 eV and work of separation 4.15 J/m², with a bare work function of 4.69 eV for Ta₃B₂ and B–Ti nearest across (its joined cell's furthest atom, of Pt, moved 0.48 Å; less sure, for states deep in a bare slab's gap)", "another pair of endings ties with the first, in this ranking or in the potential's alone, so its values could have come first"], "bonding": "shortest distance across 2.32 Å (B–Ti, the film's atom first); contacts within 1.17 times their covalent radii and 0.7 Å of both atoms' shortest: B–Ti 6.7 per nm² at 2.32–2.76 Å, Ta–Ge 8.0 per nm² at 2.50–3.19 Å, Ta–Pt 12.0 per nm² at 2.79–3.08 Å, Ta–Ti 6.7 per nm² at 2.84–2.96 Å", "structure": {"cell_A": [[0.0, 5.937, 0.0], [-12.594, 0.0, 0.0], [0.0, 0.0, 48.0]], "symbols": "Ti Pt Ge Ti Pt Ge Ti Pt Ge Ti Pt Ge Ti Pt Ge Ti Pt Ge Ti Pt Ge Ti Pt Ge Ti Pt Ge Ti Pt Ge Ti Pt Ge Ti Pt Ge Ti Pt Ge Ti Pt Ge Ti Pt Ge Ti Pt Ge Ti Pt Ge Ti Pt Ge Ti Pt Ge Ti Pt Ge Ti Pt Ge Ti Pt Ge Ti Pt Ge Ti Pt Ge Ti Pt Ge Ti Pt Ge Ti Pt Ge Ti Pt Ge Ti Pt Ge Ti Pt Ge Ti Pt Ge Ti Pt Ge Ti Pt Ge Ta B Ta B Ta Ta B Ta B Ta Ta B Ta B Ta Ta B Ta B Ta Ta B Ta B Ta Ta B Ta B Ta Ta B Ta B Ta Ta B Ta B Ta Ta B Ta B Ta Ta B Ta B Ta Ta B Ta B Ta Ta B Ta B Ta Ta B Ta B Ta Ta B Ta B Ta Ta B Ta B Ta Ta B Ta B Ta", "substrate_atoms": 99, "positions_from_the_learned_potential_A": [[-8.39, 5.91, 7.0], [-6.3, 4.44, 7.07], [-8.4, 2.99, 6.9], [-6.3, 2.96, 9.03], [-8.4, 1.47, 9.06], [-6.3, 0.02, 9.07], [-8.4, 0.0, 11.15], [-6.3, 4.46, 11.13], [-8.4, 2.97, 11.15], [-6.3, 2.97, 13.23], [-8.4, 1.48, 13.23], [-6.3, 0.0, 13.23], [-8.4, 0.0, 15.33], [-6.3, 4.45, 15.33], [-8.4, 2.97, 15.33], [-6.3, 2.97, 17.43], [-8.4, 1.48, 17.43], [-6.3, 0.0, 17.43], [-8.4, 0.0, 19.53], [-6.3, 4.45, 19.53], [-8.4, 2.97, 19.53], [-6.3, 2.97, 21.63], [-8.4, 1.48, 21.63], [-6.3, 0.0, 21.63], [-8.4, 5.94, 23.7], [-6.29, 4.47, 23.72], [-8.4, 3.02, 23.65], [-6.32, 3.02, 25.79], [-8.4, 1.52, 25.66], [-6.3, 0.04, 25.82], [-8.4, 0.33, 27.97], [-6.43, 4.7, 28.0], [-8.4, 3.16, 27.61], [-4.2, 5.91, 7.0], [-2.1, 4.44, 7.07], [-4.2, 2.99, 6.9], [-2.1, 2.96, 9.03], [-4.2, 1.47, 9.06], [-2.1, 0.02, 9.07], [-4.2, 0.0, 11.15], [-2.1, 4.46, 11.13], [-4.2, 2.97, 11.15], [-2.1, 2.97, 13.23], [-4.2, 1.48, 13.23], [-2.1, 0.0, 13.23], [-4.2, 0.0, 15.33], [-2.1, 4.45, 15.33], [-4.2, 2.97, 15.33], [-2.1, 2.97, 17.43], [-4.2, 1.48, 17.43], [-2.1, 0.0, 17.43], [-4.2, 0.0, 19.53], [-2.1, 4.45, 19.53], [-4.2, 2.97, 19.53], [-2.1, 2.97, 21.63], [-4.2, 1.48, 21.63], [-2.1, 0.0, 21.63], [-4.17, 5.93, 23.74], [-2.1, 4.43, 23.74], [-4.2, 2.96, 23.71], [-2.1, 2.88, 25.79], [-4.19, 1.42, 25.79], [-2.1, 5.86, 25.91], [-4.05, 0.05, 28.37], [-2.1, 4.22, 27.89], [-4.44, 3.19, 27.56], [-12.59, 5.91, 7.0], [-10.49, 4.44, 7.07], [-12.59, 2.99, 6.9], [-10.49, 2.96, 9.03], [-0.0, 1.47, 9.06], [-10.49, 0.02, 9.07], [-12.59, 0.0, 11.15], [-10.5, 4.46, 11.13], [-12.59, 2.97, 11.15], [-10.5, 2.97, 13.23], [-12.59, 1.48, 13.23], [-10.5, 0.0, 13.23], [0.0, 0.0, 15.33], [-10.5, 4.45, 15.33], [0.0, 2.97, 15.33], [-10.5, 2.97, 17.43], [0.0, 1.48, 17.43], [-10.5, 0.0, 17.43], [0.0, 0.0, 19.53], [-10.5, 4.45, 19.53], [0.0, 2.97, 19.53], [-10.5, 2.97, 21.63], [0.0, 1.48, 21.63], [-10.5, 0.0, 21.63], [-0.02, 5.93, 23.74], [-10.51, 4.47, 23.72], [-12.59, 2.96, 23.71], [-10.47, 3.02, 25.79], [-0.01, 1.42, 25.79], [-10.5, 0.04, 25.82], [-0.16, 0.05, 28.41], [-10.36, 4.69, 28.0], [-12.35, 3.2, 27.55], [-9.97, 5.28, 41.1], [-8.39, 3.8, 40.56], [-8.39, 1.47, 40.31], [-8.39, 5.14, 39.38], [-9.97, 3.36, 38.94], [-9.97, 0.43, 38.12], [-8.39, 2.12, 37.63], [-8.39, 4.45, 36.97], [-8.39, 0.81, 36.32], [-9.97, 2.53, 35.86], [-9.97, 5.49, 34.96], [-8.39, 3.78, 34.49], [-8.39, 1.48, 33.83], [-8.39, 5.1, 33.2], [-9.95, 3.4, 32.67], [-9.96, 0.39, 31.86], [-8.39, 2.17, 31.32], [-8.39, 4.44, 30.33], [-8.39, 0.81, 30.22], [-10.05, 2.24, 29.57], [-0.52, 5.28, 41.1], [-11.54, 3.8, 40.56], [-11.54, 1.47, 40.31], [-11.54, 5.14, 39.38], [-0.52, 3.36, 38.94], [-0.52, 0.43, 38.12], [-11.54, 2.12, 37.63], [-11.54, 4.45, 36.97], [-11.54, 0.81, 36.32], [-0.52, 2.53, 35.86], [-0.52, 5.49, 34.96], [-11.53, 3.78, 34.51], [-11.53, 1.47, 33.85], [-11.53, 5.08, 33.18], [-0.51, 3.39, 32.75], [-0.52, 0.38, 31.9], [-11.55, 2.15, 31.45], [-11.49, 4.44, 30.57], [-11.62, 0.83, 30.27], [-0.6, 2.45, 29.79], [-3.67, 5.28, 41.1], [-2.1, 3.8, 40.56], [-2.1, 1.47, 40.31], [-2.1, 5.14, 39.38], [-3.67, 3.36, 38.94], [-3.67, 0.43, 38.12], [-2.09, 2.12, 37.63], [-2.09, 4.45, 36.97], [-2.09, 0.81, 36.32], [-3.67, 2.53, 35.86], [-3.67, 5.49, 34.96], [-2.09, 3.78, 34.53], [-2.09, 1.47, 33.87], [-2.09, 5.07, 33.19], [-3.68, 3.39, 32.75], [-3.66, 0.38, 31.9], [-2.09, 2.13, 31.52], [-2.09, 4.48, 30.68], [-2.09, 0.81, 30.14], [-3.59, 2.44, 29.79], [-6.82, 5.28, 41.1], [-5.24, 3.8, 40.56], [-5.24, 1.47, 40.31], [-5.24, 5.14, 39.38], [-6.82, 3.36, 38.94], [-6.82, 0.43, 38.12], [-5.24, 2.12, 37.63], [-5.24, 4.45, 36.97], [-5.24, 0.81, 36.32], [-6.82, 2.53, 35.86], [-6.82, 5.49, 34.96], [-5.25, 3.78, 34.51], [-5.25, 1.47, 33.85], [-5.25, 5.08, 33.18], [-6.83, 3.4, 32.67], [-6.82, 0.39, 31.86], [-5.23, 2.15, 31.44], [-5.29, 4.44, 30.56], [-5.16, 0.82, 30.27], [-6.73, 2.24, 29.56]], "relaxed_positions_A": [[-8.39, 5.91, 7.0], [-6.3, 4.44, 7.07], [-8.4, 2.99, 6.9], [-6.3, 2.96, 9.03], [-8.4, 1.47, 9.06], [-6.3, 0.02, 9.07], [-8.4, 0.0, 11.15], [-6.3, 4.46, 11.13], [-8.4, 2.97, 11.15], [-6.3, 2.97, 13.23], [-8.4, 1.48, 13.23], [-6.3, 0.0, 13.23], [-8.4, 0.0, 15.33], [-6.3, 4.45, 15.33], [-8.4, 2.97, 15.33], [-6.3, 2.97, 17.43], [-8.4, 1.48, 17.43], [-6.3, 0.0, 17.43], [-8.4, 0.0, 19.53], [-6.3, 4.45, 19.53], [-8.4, 2.97, 19.53], [-6.3, 2.97, 21.63], [-8.4, 1.48, 21.63], [-6.3, 0.0, 21.63], [-8.4, 5.92, 23.7], [-6.28, 4.46, 23.71], [-8.4, 3.01, 23.65], [-6.33, 2.99, 25.77], [-8.4, 1.5, 25.66], [-6.29, 0.02, 25.84], [-8.4, 0.3, 28.0], [-6.43, 4.67, 28.0], [-8.4, 3.12, 27.63], [-4.2, 5.91, 7.0], [-2.1, 4.44, 7.07], [-4.2, 2.99, 6.9], [-2.1, 2.96, 9.03], [-4.2, 1.47, 9.06], [-2.1, 0.02, 9.07], [-4.2, 0.0, 11.15], [-2.1, 4.46, 11.13], [-4.2, 2.97, 11.15], [-2.1, 2.97, 13.23], [-4.2, 1.48, 13.23], [-2.1, 0.0, 13.23], [-4.2, 0.0, 15.33], [-2.1, 4.45, 15.33], [-4.2, 2.97, 15.33], [-2.1, 2.97, 17.43], [-4.2, 1.48, 17.43], [-2.1, 0.0, 17.43], [-4.2, 0.0, 19.53], [-2.1, 4.45, 19.53], [-4.2, 2.97, 19.53], [-2.1, 2.97, 21.63], [-4.2, 1.48, 21.63], [-2.1, 0.0, 21.63], [-4.18, 5.92, 23.75], [-2.1, 4.43, 23.74], [-4.2, 2.96, 23.72], [-2.1, 2.9, 25.83], [-4.19, 1.43, 25.79], [-2.1, 5.87, 25.93], [-4.08, 0.05, 28.41], [-2.1, 4.26, 27.95], [-4.45, 3.16, 27.57], [-12.59, 5.91, 7.0], [-10.49, 4.44, 7.07], [-12.59, 2.99, 6.9], [-10.49, 2.96, 9.03], [-0.0, 1.47, 9.06], [-10.49, 0.02, 9.07], [-12.59, 0.0, 11.15], [-10.5, 4.46, 11.13], [-12.59, 2.97, 11.15], [-10.5, 2.97, 13.23], [-12.59, 1.48, 13.23], [-10.5, 0.0, 13.23], [0.0, 0.0, 15.33], [-10.5, 4.45, 15.33], [0.0, 2.97, 15.33], [-10.5, 2.97, 17.43], [0.0, 1.48, 17.43], [-10.5, 0.0, 17.43], [0.0, 0.0, 19.53], [-10.5, 4.45, 19.53], [0.0, 2.97, 19.53], [-10.5, 2.97, 21.63], [0.0, 1.48, 21.63], [-10.5, 0.0, 21.63], [-0.02, 5.92, 23.75], [-10.51, 4.46, 23.71], [-12.59, 2.96, 23.72], [-10.47, 2.99, 25.77], [-0.01, 1.43, 25.79], [-10.51, 0.02, 25.84], [-0.13, 0.05, 28.43], [-10.37, 4.67, 28.0], [-12.35, 3.16, 27.57], [-9.97, 5.32, 41.17], [-8.39, 3.84, 40.63], [-8.39, 1.51, 40.38], [-8.39, 5.18, 39.46], [-9.96, 3.4, 39.01], [-9.96, 0.46, 38.19], [-8.39, 2.16, 37.7], [-8.39, 4.49, 37.04], [-8.39, 0.85, 36.39], [-9.96, 2.57, 35.93], [-9.96, 5.53, 35.03], [-8.39, 3.83, 34.54], [-8.39, 1.51, 33.89], [-8.39, 5.13, 33.27], [-9.94, 3.44, 32.72], [-9.96, 0.41, 31.92], [-8.39, 2.18, 31.35], [-8.39, 4.44, 30.35], [-8.39, 0.81, 30.26], [-10.03, 2.26, 29.6], [-0.52, 5.32, 41.17], [-11.54, 3.84, 40.63], [-11.54, 1.51, 40.38], [-11.54, 5.18, 39.46], [-0.52, 3.4, 39.01], [-0.52, 0.46, 38.19], [-11.54, 2.16, 37.7], [-11.54, 4.49, 37.04], [-11.54, 0.85, 36.39], [-0.52, 2.57, 35.93], [-0.52, 5.53, 35.03], [-11.52, 3.82, 34.55], [-11.53, 1.51, 33.91], [-11.53, 5.12, 33.24], [-0.5, 3.43, 32.81], [-0.52, 0.41, 31.94], [-11.54, 2.17, 31.47], [-11.47, 4.47, 30.59], [-11.62, 0.84, 30.3], [-0.6, 2.48, 29.81], [-3.67, 5.32, 41.17], [-2.09, 3.84, 40.63], [-2.09, 1.51, 40.38], [-2.09, 5.18, 39.46], [-3.67, 3.4, 39.01], [-3.67, 0.46, 38.19], [-2.09, 2.16, 37.7], [-2.09, 4.49, 37.04], [-2.09, 0.85, 36.39], [-3.67, 2.57, 35.93], [-3.67, 5.53, 35.03], [-2.09, 3.82, 34.58], [-2.09, 1.51, 33.93], [-2.09, 5.11, 33.25], [-3.68, 3.43, 32.81], [-3.66, 0.41, 31.94], [-2.09, 2.15, 31.55], [-2.09, 4.49, 30.73], [-2.09, 0.82, 30.16], [-3.59, 2.47, 29.81], [-6.82, 5.32, 41.17], [-5.24, 3.84, 40.63], [-5.24, 1.51, 40.38], [-5.24, 5.18, 39.46], [-6.82, 3.4, 39.01], [-6.82, 0.46, 38.19], [-5.24, 2.16, 37.7], [-5.24, 4.49, 37.04], [-5.24, 0.85, 36.39], [-6.82, 2.57, 35.93], [-6.82, 5.53, 35.03], [-5.26, 3.82, 34.55], [-5.25, 1.51, 33.91], [-5.24, 5.12, 33.24], [-6.83, 3.44, 32.72], [-6.82, 0.41, 31.92], [-5.24, 2.17, 31.47], [-5.31, 4.46, 30.59], [-5.16, 0.84, 30.3], [-6.75, 2.26, 29.6]], "largest_force_eV_per_A": 0.024}, "notes_on_the_results": {"warnings": ["Alone, the slab of TiPtGe has states deep in its gap, as a face that isn't fully reconstructed does. Its bare levels, the dipole and the work may therefore be far from a real surface's, and so may the line-up where the crystals hardly bond."]}, "run_times": ["structure search with the learned potential PET-MAD and D3 (179 atoms): 287 s on 16 vCPUs (AMD EPYC).", "r²SCAN+rVV10 potentials and edges of a bulk crystal in our DFT code (3 atoms): 5 s on 16 vCPUs (AMD EPYC).", "HSE06 band edges of a bulk crystal in our DFT code (3 atoms): 8 s on 16 vCPUs (AMD EPYC).", "r²SCAN+rVV10 relaxation of a slab in our DFT code, 7 runs (80 to 179 atoms): 122 to 2,619 s each on 16 vCPUs (AMD EPYC, Intel Xeon).", "r²SCAN+rVV10 single point of a slab in our DFT code, 3 runs (179 atoms): 377 to 651 s each on 60 vCPUs (AMD EPYC, Intel Xeon).", "r²SCAN+rVV10 single point of a slab in our DFT code, 4 runs (80 to 99 atoms): 104 to 306 s each on 16 vCPUs (Intel Xeon)."]}